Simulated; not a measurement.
{"formula": "Y9Mg3C2", "space_group": "P-3m1", "property": "a calculation that gave no result", "of": {"calculation": "magnetocrystalline anisotropy", "settings": {"functional": "r2SCAN", "self-consistent": false}}, "method": {"name": "magnetocrystalline anisotropy, for the crystal as relaxed in r²SCAN", "program": "dft"}, "caution": "The crystal's structure or ground state is in some doubt; see the notes after the results.", "structure": {"cell": {"a": 7.08, "c": 8.676}, "sites": [["Y", "3e", 0.5, 0, 0], ["Y", "6i", 0.1717, 0.8283, 0.3268], ["Mg", "1a", 0, 0, 0], ["Mg", "2d", "1/3", "2/3", 0.6655], ["C", "2d", "1/3", "2/3", 0.1711]], "relaxed_in": "r²SCAN", "starting_structure": "a guess, made by putting other elements into another crystal's structure, and relaxing or resizing it with learned potentials"}, "ground_state": {"method": "r²SCAN", "program": "dft", "energy_above_hull_meV_per_atom": 2, "magnetic_order": "ferromagnetic", "kind_of_order_is_decided_in_this_method": false}, "notes_on_the_results": {"notes": ["The anisotropy is not settled, since the spins' response to spin–orbit coupling could not be solved.", "The remaining notes are on the crystal's structure and ground state.", "The magnetic order is undecided, since a rougher run with opposed spins, which are slight within the atomic spheres, ended near or below parallel spins and wasn't followed up. DFT often gives a metal weak moments that the real one lacks, so this one's may not be real."]}, "run_times": {"this_calculation": ["r²SCAN single point with force-theorem magnetic anisotropy, stopped by an error (14 atoms, 135 k-points, spin-polarised): 41 s on 16 vCPUs (AMD EPYC)."]}}